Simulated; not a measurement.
{"title": "Diffusion of Co through Ni₂Si, as an interstitial", "series": ["Co in silicides, between the sites", "Guests in Ni₂Si, between the sites"], "method": "Plane-wave PAW DFT in our DFT code, in a neutral periodic cell of the ideal crystal, of fixed size, at 0 K, with no zero-point energy or spin–orbit coupling. The learned potential PET-OMat-S 1.0 proposed starting structures, and gives none of the values. r²SCAN relaxed them with quicker settings: a 2×2×2 k-mesh, a smearing of 0.2 eV, coarser grids, larger cores for a host's late metals, and plane waves that fade out around 390 eV. r²SCAN's energies are single points at those structures, on a 7×7×6 mesh (interpolated from a coarser one) with that cutoff at 510 eV and a search for lower electronic and magnetic states, and are extrapolated from a smearing of 0.1 eV to none. PBEsol, RPBE and optB86b-vdW gave single points on the coarse mesh, with spin only where r²SCAN has moments and with those structures stretched to each one's own lattice, and take r²SCAN's correction for the mesh.", "search": "The potential found 22 forms and tried 112 paths between them. r²SCAN then made 31 relaxations, screened the saddles that could matter by single points, and made 30 climbing-image elastic bands, from bent starts. No saddle's vibrations were calculated. The search lets the guest push out a host atom that stays near, but adds no other defect to the ideal crystal. This is diffusion through the perfect lattice, while in a real film grain boundaries are often much faster.", "definitions": "The migration barrier is the highest saddle of the lowest path found on which the guest can travel without end, over the defect's lowest form. The highest saddle over the guest's own element is the solution energy plus the barrier. The guest comes from hexagonal close-packed Co, whose atoms' moments, in μB, are 1.8 in r²SCAN, 1.6 in PBEsol, 1.6 in RPBE and 1.6 in optB86b-vdW. A relaxation volume is by how much the defect would swell the crystal at a fixed shape (which the bulk modulus also assumes), and directions are on the conventional cell's three axes.", "known_errors": "Interstitials' barriers in compounds haven't been checked against measurements. In tests, a final mesh 1.6 times as dense moved 9 barriers by 0.01 eV on average (0.4% of their size, and 0.03 eV at most), and 21 vacancies' formation energies by 0.03 eV on average (1.4% of their size, and 0.13 eV at most). Cells of twice the size moved 14 barriers by 0.09 eV on average (3.0% of their size, and 0.39 eV at most), and 12 vacancies' formation energies by 0.07 eV on average (2.3% of their size, and 0.29 eV at most). VASP in our DFT code's place moved 7 barriers by 0.01 eV on average (0.3% of their size, and 0.02 eV at most), and 4 vacancies' formation energies by 0.01 eV on average (0.3% of their size, and 0.02 eV at most). The search can miss a lower path or form. Of 53 routes that a test searched again, twice as hard and with other potentials, 4 ended with a saddle or a resting form over 0.1 eV lower, and 2 with one that much higher, by up to 23% of the barrier. ", "host": {"name": "Ni₂Si", "structure": "Co₂Si type", "space_group": "Pnma (62)", "r²SCAN lattice constants, Å": [4.93, 3.698, 7.01], "r²SCAN bulk modulus, GPa": 219, "supercell": "96 sites, at least 10.19 Å from their images", "formation energy, eV per atom": {"r²SCAN": -0.53, "PBEsol": -0.62, "RPBE": -0.51, "optB86b-vdW": -0.54}, "r²SCAN mean Bader charges, e": {"Ni": -0.28, "Si": 0.56}, "r²SCAN chemical potentials, in eV from the pure elements'": {"Ni-rich": {"Ni": 0.0, "Si": -1.58}, "Si-rich": {"Ni": -0.79, "Si": 0.0}}}, "values": {"migration barrier, eV": {"r²SCAN": 0.48, "PBEsol": 0.4, "RPBE": 0.41, "optB86b-vdW": 0.39}, "solution energy, eV": {"r²SCAN": 3.53, "PBEsol": 3.4, "RPBE": 2.99, "optB86b-vdW": 3.12}, "highest saddle over the guest's own element, eV": {"r²SCAN": 4.02, "PBEsol": 3.8, "RPBE": 3.4, "optB86b-vdW": 3.52}, "directions": "That barrier is for travel along [0 1 0] or any equivalent.", "migration barrier in all three dimensions, eV": {"r²SCAN": 0.52, "PBEsol": 0.5, "RPBE": 0.52, "optB86b-vdW": 0.5}, "with the guest never resting on a host atom's site": {"lowest such form over the lowest of all, eV": {"r²SCAN": 0.1, "PBEsol": 0.12, "RPBE": 0.22, "optB86b-vdW": 0.2}, "migration barrier from that form, eV": {"r²SCAN": 0.52, "PBEsol": 0.55, "RPBE": 0.45, "optB86b-vdW": 0.46}}, "agreement": "r²SCAN, PBEsol, RPBE and optB86b-vdW put the migration barrier from 0.39 to 0.48 eV, a spread of 19% of r²SCAN's value."}, "rates": {"about": "Each is log₁₀ of a rate in s⁻¹, as ν exp(−E/kT) with that functional's energy. ν is 2.6 THz, the frequency in a sine-shaped well of the limiting hop's r²SCAN height, length and mass. That leaves out the entropy and the number of equivalent hops, which can add two or more decades, and an error of 0.1 eV is 0.75 decades at 400 °C.", "one interstitial's passages over the highest saddle": {"100 °C": {"r²SCAN": 5.9, "PBEsol": 7.0, "RPBE": 6.8, "optB86b-vdW": 7.1}, "400 °C": {"r²SCAN": 8.8, "PBEsol": 9.4, "RPBE": 9.3, "optB86b-vdW": 9.5}, "800 °C": {"r²SCAN": 10.1, "PBEsol": 10.5, "RPBE": 10.5, "optB86b-vdW": 10.6}}}, "the lowest form, in r²SCAN": {"form": "The guest is on a site of Ni, 0.09 Å from its centre. Empty or shared site: Ni (3.6 Å from the guest). An atom of Ni (2.6 Å from the guest) lies off the sites, 2.05 Å from an atom of Si. An atom of Ni (4.7 Å from the guest) lies off the sites, 2.05 Å from an atom of Si.", "guest's nearest atoms' distances, Å": {"Si": [2.33, 2.38, 2.39, 2.52, 2.58], "Ni": [2.56, 2.59, 2.59, 2.6, 2.62, 2.65, 2.67, 2.71, 2.86]}, "guest's Bader charge, e": 0.01, "guest's Bader volume, Å³": 10.6, "guest's moment, μB": 0.91, "relaxation volume, Å³": 17.7, "atoms around the guest (x y z from it, Å)": "Si 1.23 1.91 -0.50; Si -0.90 0.08 -2.20; Si 1.72 -1.59 -0.52; Si -1.33 -1.66 1.35; Ni -2.48 0.19 0.64; Si -1.14 1.93 1.28; Ni -1.40 1.94 -0.98; Ni 2.47 0.20 0.76; Ni -0.02 -2.60 -0.11; Ni -0.61 0.11 2.54; Ni -1.79 -1.64 -1.07; Ni 1.97 0.16 -1.80; Ni 1.13 -1.70 1.79; Ni 1.05 1.95 1.81; Ni 0.43 -1.77 -2.64; Ni 0.43 1.90 -2.79; Si 1.63 0.11 3.01"}, "the highest saddle, in r²SCAN": {"on a hop in which": "an atom of Ni moves 1.39 Å, the guest moves 1.3 Å and an atom of Ni moves 1.06 Å", "guest's nearest atoms' distances, Å": {"Si": [2.08, 2.15, 2.37], "Ni": [2.14, 2.15, 2.46, 2.54, 2.57, 2.67]}, "guest's Bader charge, e": -0.64, "guest's Bader volume, Å³": 11.4, "guest's moment, μB": 0.77, "relaxation volume, Å³": 18.6, "atoms around the guest (x y z from it, Å)": "Si 1.99 -0.57 -0.16; Ni -1.67 -0.51 -1.24; Ni 0.38 2.08 0.38; Si -1.02 -0.52 1.82; Si -0.56 1.43 -1.80; Ni 0.41 -2.39 0.43; Ni 1.39 -0.48 2.08; Ni 0.76 -0.46 -2.41; Ni -2.07 1.39 0.94; Si -0.49 -2.31 -1.79; Ni 2.26 1.38 -1.38; Ni -0.26 1.41 2.81; Ni -2.07 -2.33 0.93; Ni 2.79 1.41 1.06"}, "path": {"about": "Energies here are r²SCAN's with the quicker settings, over form A, which is the lowest with the final ones. These hops can be repeated without end, and each round advances the guest by 3.7 Å along [0 1 0] on average.", "forms": {"A": {"energy, eV": 0.0, "form": "The guest is on a site of Ni, 0.09 Å from its centre. Empty or shared site: Ni (3.6 Å from the guest). An atom of Ni (2.6 Å from the guest) lies off the sites, 2.05 Å from an atom of Si. An atom of Ni (4.7 Å from the guest) lies off the sites, 2.05 Å from an atom of Si."}, "B": {"energy, eV": 0.0, "form": "The guest is on a site of Ni, 0.06 Å from its centre. Empty or shared site: Ni (2.5 Å from the guest). An atom of Ni (2.8 Å from the guest) lies off the sites, 2.05 Å from an atom of Si. An atom of Ni (2.8 Å from the guest) lies off the sites, 2.05 Å from an atom of Si."}, "C": {"energy, eV": 0.04, "form": "The guest is on a site of Ni, 0.1 Å from its centre. Empty or shared sites: Ni (3.4 Å from the guest), Ni (5.7 Å from the guest). An atom of Ni (2.6 Å from the guest) lies off the sites, 2.07 Å from an atom of Si. An atom of Ni (4.4 Å from the guest) lies off the sites, 2.14 Å from an atom of Ni. An atom of Ni (6.0 Å from the guest) lies off the sites, 2.14 Å from an atom of Si."}, "D": {"energy, eV": 0.11, "form": "The guest is on a site of Ni, 0.24 Å from its centre. Empty or shared sites: Ni (2.8 Å from the guest), Ni (4.6 Å from the guest). An atom of Ni (2.3 Å from the guest) lies off the sites, 2.14 Å from an atom of Si. An atom of Ni (3.8 Å from the guest) lies off the sites, 2.14 Å from an atom of Ni. An atom of Ni (5.5 Å from the guest) lies off the sites, 2.07 Å from an atom of Si."}, "E": {"energy, eV": 0.13, "form": "The guest lies off the sites, 1.03 Å from the nearest. Empty or shared site: Ni (1.0 Å from the guest). An atom of Ni (2.1 Å from the guest) lies off the sites, 2.05 Å from an atom of Si."}, "F": {"energy, eV": 0.12, "form": "The guest is on a site of Ni, 0.65 Å from its centre. Empty or shared site: Ni (3.1 Å from the guest). An atom of Ni (2.2 Å from the guest) lies off the sites, 2.13 Å from an atom of Ni. An atom of Ni (4.3 Å from the guest) lies off the sites, 2.06 Å from an atom of Si."}}, "hops": [{"from": "B", "to": "C", "in which": "an atom of Ni moves 1.98 Å, an atom of Ni moves 1.79 Å, an atom of Ni moves 1.12 Å and an atom of Ni moves 1.03 Å", "top, eV": 0.46}, {"from": "C", "to": "A", "in which": "an atom of Ni moves 1.92 Å, an atom of Ni moves 1.33 Å and an atom of Ni moves 1.18 Å", "top, eV": 0.35}, {"from": "A", "to": "D", "in which": "an atom of Ni moves 1.22 Å and an atom of Ni moves 1.17 Å", "top, eV": 0.36}, {"from": "D", "to": "E", "in which": "an atom of Ni moves 1.22 Å and an atom of Ni moves 1.16 Å", "top, eV": 0.43}, {"from": "E", "to": "F", "in which": "an atom of Ni moves 1.39 Å, the guest moves 1.3 Å and an atom of Ni moves 1.06 Å", "top, eV": 0.5}, {"from": "F", "to": "E", "in which": "an atom of Ni moves 1.39 Å, the guest moves 1.3 Å and an atom of Ni moves 1.06 Å", "top, eV": 0.5}, {"from": "E", "to": "D", "in which": "an atom of Ni moves 1.22 Å and an atom of Ni moves 1.16 Å", "top, eV": 0.43}, {"from": "D", "to": "A", "in which": "an atom of Ni moves 1.22 Å and an atom of Ni moves 1.17 Å", "top, eV": 0.36}, {"from": "A", "to": "C", "in which": "an atom of Ni moves 1.92 Å, an atom of Ni moves 1.33 Å and an atom of Ni moves 1.18 Å", "top, eV": 0.35}, {"from": "C", "to": "B", "in which": "an atom of Ni moves 1.98 Å, an atom of Ni moves 1.79 Å, an atom of Ni moves 1.12 Å and an atom of Ni moves 1.03 Å", "top, eV": 0.46}]}, "run_times": ["r²SCAN relaxation of the perfect supercell, in our DFT code (96 atoms): 31 s on 16 vCPUs (AMD EPYC).", "r²SCAN single points at the full cutoff, on the fine mesh with a search for lower electronic states, and on the coarse mesh, in our DFT code, 12 runs (96 to 97 atoms): 28 to 35 s each on one H100.", "single points in PBEsol, RPBE, optB86b-vdW, in our DFT code, 2 runs (96 to 97 atoms): 16 to 249 s each on one H100.", "relaxations of a reference crystal or molecule in each functional, in our DFT code, 8 runs (1 to 12 atoms): 6 to 52 s each on 8 vCPUs (AMD EPYC).", "a search for forms and paths with the learned potential PET-OMat-S 1.0, which only proposes structures (97 atoms): 1,545 s on 8 vCPUs (AMD EPYC).", "a stretch of the search for the lowest path, which is many r²SCAN relaxations and elastic bands, in our DFT code (97 atoms): 1,312 s on one H100."]}